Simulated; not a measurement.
{"formula": "FrCrN2", "space_group": "Fd-3m", "property": "magnetic ordering temperature, exchange couplings and magnons", "method": {"name": "r²SCAN linear response, with a classical Monte Carlo", "program": "The DFT code and UppASD 6.0.2"}, "notes": ["The spins are turned slightly, with all the electrons free to relax, and the energy is mapped on E = −Σ J e·e over pairs of unit vectors, so a positive J favours parallel spins.", "The model leaves out anisotropy, which can hold a collinear order against a small gain.", "The Curie–Weiss temperature is much rougher than an ordering temperature, and can have the wrong sign where couplings compete.", "A coupling's neighbours are the number of such pairs that an atom of its first site has, on average.", "The values leave out spin–orbit coupling.", "The remaining notes are on the crystal's structure and ground state.", "Nearly all the compounds of Fr from which the hull is built are copies of like elements' compounds, so a missing competing phase is likelier than usual.", "r²SCAN can give a metal moments that are too large, or that the real one lacks, and can choose the wrong order."], "caution": "Some of these results are doubtful; see the notes after them.", "structure": {"origin_choice": 2, "cell": {"a": 8.264}, "sites": [["Fr", "8a", 0.125, 0.125, 0.125], ["Cr", "8b", 0.375, 0.375, 0.375], ["N", "16d", 0.5, 0.5, 0.5]], "relaxed_in": "r²SCAN", "starting_structure": "a guess, made by putting other elements into another crystal's structure, with its cell estimated from like compounds, by learned potentials and a fit to DFT's volumes"}, "values": {"curie_temperature_K": null, "mean_field_temperature_K": 1460, "curie_weiss_temperature_K": 1450, "model_keeps_the_order": false, "magnon_bandwidth_meV": null, "mean_spins_with_what_they_induce_μB": {"Cr": 1.0}, "chief_couplings": [{"pair": "Cr–Cr", "distance_Å": 3.58, "neighbours": 4, "J_meV": 103.8}, {"pair": "Cr–Cr", "distance_Å": 5.84, "neighbours": 12, "J_meV": 3.0}, {"pair": "Cr–Cr", "distance_Å": 6.85, "neighbours": 12, "J_meV": -3.1}]}, "ground_state": {"method": "r²SCAN", "program": "dft", "energy_above_hull_meV_per_atom": 3, "magnetic_order": "ferromagnetic"}, "notes_on_the_results": {"notes": ["In this calculation it is a metal. The moment on N (0.14 μB) counts as induced, and not as a spin. Induced moments are by Hirshfeld's partitioning.", "All of one atom's couplings add up to: Cr +376 meV. The model fades them out between 12 and 24 Å, and each sum is of the faded ones, though the chief couplings are given whole.", "Cooled in UppASD, the model ends in a spiral with a period of about 45 Å, 1.2 meV per spin below this order. That gain is 0.6% of the cooled state's energy. In that state the Cr–Cr pairs at 3.58 Å that are parallel in this order have a mean cosine of +0.96, and the Cr–Cr pairs at 11.69 Å that are parallel in this order have a mean cosine of +0.61.", "In a classical Monte Carlo (UppASD) the cooled state orders at 461 K, against 1460 K in mean field. Since that state isn't the collinear order that was calculated, only the mean-field figure, which is nearly the same for both, is given as a value. Moments this small change their size as they turn, which the model leaves out, so the temperatures may be wrong by a factor of two or more.", "The response is on a k-mesh of 729 points, with a smearing of 0.1 eV.", "A metal's distant couplings converge slowly. In our test on 142 metals of up to 16 atoms, by the force theorem, a k-mesh 1.5 times as fine, with the couplings faded out by 36 Å, changed the mean-field temperature by a median 1%. It changed those stiffnesses and magnon speeds that we would give as values by a median 3%, and one in ten by over 14%, and it reversed the order's stability against small turns in 9 of the metals.", "The remaining notes are on the crystal's structure and ground state.", "The Cr ions lie on a symmetry axis and, by a rough count from the net moment, may have their d level partly filled, and no run started from a Jahn–Teller distortion that alternates from ion to ion. So r²SCAN could have missed a gap that needs such a distortion, or an order of the orbitals or charges."]}, "run_times": {"this_property": ["r²SCAN single point (8 atoms, 5×5×5 k-mesh, spin-polarised, light settings): 10 s on 4 vCPUs (Intel Xeon).", "r²SCAN single point with exchange couplings (8 atoms, 9×9×9 k-mesh, spin-polarised): 3.9 min on 4 vCPUs (Intel Xeon).", "UppASD, classical Heisenberg Monte Carlo temperature scan with the model's ground state (2 spins and 800 couplings per cell, supercells of some thousands of spins): 7.5 min on 2 vCPUs (AMD EPYC).", "Together these used 31 vCPU-minutes."]}}